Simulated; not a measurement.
{"material": "Pbcm PbO(100) on F-43m InAs(110)", "family": "junctions of semiconductors and insulators", "design": {"substrate": "InAs", "film": "PbO", "fit": 1}, "method": "One abrupt interface between two stoichiometric slabs in vacuum, at 0 K, with the film strained to the substrate. Indices are on the axes of each space group's standard setting. Each crystal was relaxed beforehand in r²SCAN+rVV10 in VASP. The learned potential PET-MAD ranked its faces and endings, and with D3 chose the arrangement, and but for magnetic metals and some other magnets set the film's thinning and inner displacements and each slab's far face, which DFT holds as they are. r²SCAN+rVV10 in our DFT code (PAW, 480 eV, dipole correction) relaxed up to 6 Å on each side of the interface, and the same atoms of each slab alone, for up to three pairs of endings. The values are those of the pair with the highest work of separation less the cost of its two cuts, which is the potential's less what the bare slabs gain in DFT. Band edges are those of the unstrained bulk crystals in HSE06, plus any spin–orbit shift from r²SCAN in VASP, lined up by the atoms' potentials in each slab's middle, and followed to the interface along any field there.", "check_against_measurements": {"summary": "The valence offsets were compared with published measurements on 103 pairs, whatever face was measured, and the conduction offsets on 40, many of them derived from measured gaps. They were 0.91 and 0.93 eV off (root mean square). Half of the valence offsets were within 0.38 eV, but 19 missed by over 1 eV, and the worst by 3.9 eV. Sorted afterwards, those with a face that is said to be made neutral by a partly filled plane, or with a warning of a field, did no better than predicting no change, and those with a gap of over 6 eV were about 1.2 eV off. The work and the dipole are unchecked. About a fifth of the library was added after this comparison: most of its magnets, ordered alloys and semimetals, every crystal of over 24 atoms, and those with Pr, Nd or a noble gas.", "properties": {"valence offset": {"bar": "missed, with a mean error in a change of 0.92 eV, against a bar of 0.35 and 1.76 for predicting no change", "least_change_taken_as_resolved": "0.95 eV"}, "conduction offset": {"bar": "missed, with a mean error in a change of 0.70 eV, against a bar of 0.35 and 1.42 for predicting no change", "least_change_taken_as_resolved": "0.95 eV"}}}, "known_limit": "Our DFT code often warns that a k-mesh, which is shifted off Γ, lacks the crystal's symmetry. For 107 bulk crystals with that warning, the HSE06 gaps were within 0.1 eV of VASP's. Its effect on the slabs is untested.", "warnings": ["Nothing tests how far the two crystals would react in time, or whether this interface could be grown. Other faces, endings or oxygen contents can give very different values."], "caution": "Some of these results are doubtful; see the notes after them.", "substrate": {"formula": "InAs", "space_group": "F-43m", "lattice_lengths_A": [6.088, 6.088, 6.088], "face": "(110)", "cells_in_the_ending": 1, "outer_planes_before_relaxing": "InAs, InAs at 2.2 Å", "on_the_relaxed_bare_face": "each element's outermost atom lies at a depth of 0.0 Å for As and 0.7 Å for In", "hse06_gap_eV": 0.29, "r2scan_rvv10_gap_without_spin_orbit_coupling_eV": 0.12, "spin_orbit_coupling_included": true, "bare_ionisation_energy_eV": 5.13, "bare_electron_affinity_eV": 4.84}, "film": {"formula": "PbO", "space_group": "Pbcm", "lattice_lengths_A": [5.915, 5.502, 4.724], "face": "(100)", "cells_in_the_ending": 1, "outer_planes_before_relaxing": "Pb₂, O₂ at 0.6 Å, O₂ at 2.2 Å, Pb₂ at 2.7 Å", "on_the_relaxed_bare_face": "each element's outermost atom lies at a depth of 0.0 Å for Pb and 0.6 Å for O", "note": "The lattice lengths are the unstrained crystal's, and the bare levels the strained film's.", "hse06_gap_eV": 2.9, "r2scan_rvv10_gap_without_spin_orbit_coupling_eV": 2.45, "spin_orbit_coupling_included": true, "bare_ionisation_energy_eV": 5.43, "bare_electron_affinity_eV": 2.53}, "fit": "4 cells of PbO(100) on 4 of InAs(110), with [01-1] along [1-1-2], in 104.8 Å² and 216 atoms; the film is strained by +2.9% and −2.1% in the plane and +0.3% along its normal", "values": {"valence_offset_eV": -0.6, "conduction_offset_eV": 2.01, "work_of_separation_J_per_m2": 0.27, "shortest_distance_across_A": 3.61, "interface_dipole_eV": -0.29, "alignment": "straddling (type I), with the lower conduction edge in InAs and the higher valence edge in InAs"}, "standard_errors": {}, "definitions": {"valence_offset_eV": "The film's valence edge less the substrate's.", "conduction_offset_eV": "The film's conduction edge less the substrate's.", "work_of_separation_J_per_m2": "The energy to part the interface into two relaxed slabs, with the film still strained.", "shortest_distance_across_A": "The shortest distance between an atom of the substrate and one of the film.", "interface_dipole_eV": "How far joining raises the film's levels against the substrate's, from where a common vacuum level puts them."}, "search": ["the learned potential PET-MAD, with D3's dispersion, relaxed 32 placings, and has a work of separation of 0.28 J/m² for this one", "InAs ends, before relaxing and in one cell of its face, in InAs, InAs at 2.2 Å", "PbO ends, before relaxing and in one cell of its face, in Pb₂, O₂ at 0.6 Å, O₂ at 2.2 Å, Pb₂ at 2.7 Å"], "other_endings": [], "bonding": "shortest distance across 3.61 Å (Pb–As, the film's atom first); contacts within 1.17 times their covalent radii and 0.7 Å of both atoms' shortest: none", "structure": {"cell_A": [[4.305, 6.088, 0.0], [-12.914, 6.088, 0.0], [0.0, 0.0, 60.48]], "symbols": "In As In As In As In As In As In As In As In As In As In As In As In As In As In As In As In As In As In As In As In As In As In As In As In As In As In As In As In As In As In As In As In As In As In As In As In As In As In As In As In As In As In As In As In As Pb Pb O O O O Pb Pb Pb Pb O O O O Pb Pb Pb Pb O O O O Pb Pb Pb Pb O O O O Pb Pb Pb Pb O O O O Pb Pb Pb Pb O O O O Pb Pb Pb Pb O O O O Pb Pb Pb Pb O O O O Pb Pb Pb Pb O O O O Pb Pb Pb Pb O O O O Pb Pb Pb Pb O O O O Pb Pb Pb Pb O O O O Pb Pb Pb Pb O O O O Pb Pb Pb Pb O O O O Pb Pb Pb Pb O O O O Pb Pb Pb Pb O O O O Pb Pb", "substrate_atoms": 88, "positions_from_the_learned_potential_A": [[-8.61, 6.52, 8.13], [-6.45, 7.81, 7.4], [-6.45, 9.12, 9.71], [-8.6, 10.64, 9.84], [-8.61, 6.11, 11.99], [-6.45, 7.64, 11.93], [-6.46, 9.13, 14.11], [-8.61, 10.65, 14.11], [-8.61, 6.09, 16.26], [-6.46, 7.61, 16.26], [-6.46, 9.13, 18.41], [-8.61, 4.57, 18.41], [-8.61, 6.09, 20.56], [-6.46, 7.61, 20.56], [-6.46, 9.13, 22.72], [-8.61, 10.65, 22.72], [-8.61, 6.1, 24.83], [-6.46, 7.63, 24.89], [-6.48, 9.12, 27.07], [-8.64, 10.62, 26.98], [-8.62, 6.48, 28.69], [-6.49, 7.82, 29.39], [-4.3, 6.52, 8.13], [-2.15, 7.81, 7.4], [-2.14, 9.12, 9.71], [-8.6, 4.55, 9.84], [-4.3, 6.11, 11.99], [-2.15, 7.64, 11.93], [-2.15, 9.13, 14.11], [-8.61, 4.57, 14.11], [-4.3, 6.09, 16.26], [-2.15, 7.61, 16.26], [-6.46, 3.04, 18.41], [-4.3, 4.57, 18.41], [-4.3, 6.09, 20.56], [-2.15, 7.61, 20.56], [-2.15, 9.13, 22.72], [-8.61, 4.57, 22.72], [-4.3, 6.11, 24.83], [-2.15, 7.64, 24.9], [-2.14, 9.12, 27.11], [-8.61, 4.53, 26.99], [-4.31, 6.53, 28.75], [-2.12, 7.78, 29.42], [0.0, 0.43, 8.13], [-10.76, 7.81, 7.4], [-10.75, 9.12, 9.71], [0.01, 4.55, 9.84], [0.0, 0.02, 11.99], [-10.76, 7.64, 11.93], [2.15, 3.04, 14.11], [0.0, 4.57, 14.11], [-8.61, 12.18, 16.26], [-10.76, 7.61, 16.26], [2.15, 3.04, 18.41], [-8.61, 10.65, 18.41], [0.0, 0.0, 20.56], [-10.76, 7.61, 20.56], [2.15, 3.04, 22.72], [0.0, 4.57, 22.72], [-0.01, 0.02, 24.82], [-10.76, 7.62, 24.89], [-10.78, 9.09, 27.09], [0.0, 4.55, 26.98], [-0.03, 0.41, 28.67], [-10.78, 7.75, 29.39], [0.0, 6.52, 8.13], [-2.15, 1.72, 7.4], [-2.14, 3.03, 9.71], [-4.3, 4.55, 9.84], [0.0, 6.11, 11.99], [-2.15, 1.55, 11.93], [-2.15, 3.04, 14.11], [-4.3, 4.57, 14.11], [-0.0, 6.09, 16.26], [-2.15, 1.52, 16.26], [-2.15, 3.04, 18.41], [-0.0, 4.57, 18.41], [0.0, 6.09, 20.56], [-2.15, 1.52, 20.56], [-2.15, 3.04, 22.72], [-4.3, 4.57, 22.72], [0.0, 6.11, 24.82], [-2.15, 1.55, 24.88], [-2.17, 3.06, 27.06], [-4.32, 4.59, 27.02], [0.02, 6.5, 28.68], [-2.15, 1.74, 29.35], [-4.58, 4.16, 53.08], [-1.49, 2.57, 53.08], [-2.47, 4.73, 52.51], [-3.6, 2.0, 52.51], [-1.98, 7.33, 50.93], [-5.16, 3.97, 50.93], [0.13, 7.9, 50.36], [-2.97, 9.49, 50.36], [-4.6, 4.15, 47.14], [-1.5, 2.57, 47.14], [-2.49, 4.72, 46.56], [-3.62, 1.98, 46.56], [-2.0, 7.31, 44.99], [-5.18, 3.96, 44.99], [0.11, 7.9, 44.41], [-2.98, 9.48, 44.41], [-4.6, 4.15, 41.2], [-1.5, 2.57, 41.2], [-2.49, 4.72, 40.63], [-3.62, 1.98, 40.63], [-2.0, 7.31, 39.05], [-5.18, 3.96, 39.05], [0.11, 7.9, 38.47], [-2.98, 9.48, 38.47], [-4.54, 4.16, 35.25], [-1.43, 2.59, 35.23], [-2.44, 4.73, 34.64], [-3.55, 2.02, 34.7], [-1.97, 7.34, 33.11], [-5.14, 3.98, 33.12], [0.16, 7.92, 32.53], [-2.95, 9.48, 32.53], [-11.04, 7.2, 53.08], [-7.94, 5.61, 53.08], [-8.93, 7.77, 52.51], [-10.06, 5.04, 52.51], [-8.44, 10.37, 50.93], [-11.62, 7.01, 50.93], [-6.33, 10.94, 50.36], [3.49, 6.45, 50.36], [-11.06, 7.19, 47.14], [-7.96, 5.61, 47.14], [-8.94, 7.77, 46.56], [-10.07, 5.03, 46.56], [-8.46, 10.36, 44.99], [-11.64, 7.01, 44.99], [-6.35, 10.94, 44.41], [3.47, 6.43, 44.41], [-11.06, 7.19, 41.2], [-7.96, 5.61, 41.2], [-8.94, 7.77, 40.63], [-10.07, 5.03, 40.63], [-8.46, 10.36, 39.05], [-11.64, 7.01, 39.05], [-6.35, 10.94, 38.47], [3.47, 6.43, 38.47], [-10.97, 7.23, 35.23], [-7.87, 5.65, 35.23], [-8.86, 7.81, 34.71], [-9.96, 5.07, 34.65], [-8.34, 10.4, 33.12], [-11.53, 7.05, 33.1], [-6.24, 10.94, 32.5], [-0.73, 0.38, 32.52], [-5.66, 8.73, 53.08], [-2.56, 7.14, 53.08], [-3.55, 9.3, 52.51], [-4.68, 6.56, 52.51], [-7.36, 5.8, 50.93], [-6.24, 8.53, 50.93], [-5.26, 6.38, 50.36], [-8.35, 7.97, 50.36], [-5.67, 8.71, 47.14], [-2.58, 7.13, 47.14], [-3.56, 9.29, 46.56], [-4.69, 6.55, 46.56], [-7.38, 5.79, 44.99], [-6.25, 8.53, 44.99], [-5.27, 6.38, 44.41], [-8.37, 7.95, 44.41], [-5.67, 8.71, 41.2], [-2.58, 7.13, 41.2], [-3.56, 9.29, 40.63], [-4.69, 6.55, 40.63], [-7.38, 5.79, 39.05], [-6.25, 8.53, 39.05], [-5.27, 6.38, 38.47], [-8.37, 7.95, 38.47], [-5.61, 8.76, 35.25], [-2.52, 7.14, 35.24], [-3.49, 9.3, 34.72], [-4.63, 6.58, 34.7], [-7.3, 5.86, 33.09], [-6.15, 8.55, 33.11], [-5.18, 6.38, 32.54], [-8.29, 7.99, 32.53], [0.8, 5.68, 53.08], [-9.02, 10.18, 53.08], [2.91, 6.25, 52.51], [1.78, 3.52, 52.51], [-0.91, 2.76, 50.93], [0.22, 5.49, 50.93], [1.2, 3.33, 50.36], [-1.89, 4.93, 50.36], [0.78, 5.67, 47.14], [-9.04, 10.18, 47.14], [2.89, 6.24, 46.56], [1.76, 3.51, 46.56], [-0.93, 2.75, 44.99], [0.2, 5.48, 44.99], [1.18, 3.33, 44.41], [-1.91, 4.91, 44.41], [0.78, 5.67, 41.2], [-9.04, 10.18, 41.2], [2.89, 6.24, 40.63], [1.76, 3.51, 40.63], [-0.93, 2.75, 39.05], [0.2, 5.48, 39.05], [1.18, 3.33, 38.47], [-1.91, 4.91, 38.47], [0.85, 5.7, 35.23], [-8.95, 10.21, 35.25], [2.96, 6.27, 34.66], [1.86, 3.55, 34.7], [-0.85, 2.77, 33.09], [0.24, 5.52, 33.1], [1.28, 3.36, 32.52], [-1.85, 4.92, 32.49]], "relaxed_positions_A": [[-8.61, 6.52, 8.13], [-6.45, 7.81, 7.4], [-6.45, 9.12, 9.71], [-8.6, 10.64, 9.84], [-8.61, 6.11, 11.99], [-6.45, 7.64, 11.93], [-6.46, 9.13, 14.11], [-8.61, 10.65, 14.11], [-8.61, 6.09, 16.26], [-6.46, 7.61, 16.26], [-6.46, 9.13, 18.41], [-8.61, 4.57, 18.41], [-8.61, 6.09, 20.56], [-6.46, 7.61, 20.56], [-6.46, 9.13, 22.72], [-8.61, 10.65, 22.72], [-8.61, 6.09, 24.85], [-6.46, 7.63, 24.88], [-6.48, 9.11, 27.09], [-8.64, 10.63, 26.98], [-8.62, 6.47, 28.72], [-6.49, 7.83, 29.4], [-4.3, 6.52, 8.13], [-2.15, 7.81, 7.4], [-2.14, 9.12, 9.71], [-8.6, 4.55, 9.84], [-4.3, 6.11, 11.99], [-2.15, 7.64, 11.93], [-2.15, 9.13, 14.11], [-8.61, 4.57, 14.11], [-4.3, 6.09, 16.26], [-2.15, 7.61, 16.26], [-6.46, 3.04, 18.41], [-4.3, 4.57, 18.41], [-4.3, 6.09, 20.56], [-2.15, 7.61, 20.56], [-2.15, 9.13, 22.72], [-8.61, 4.57, 22.72], [-4.31, 6.11, 24.85], [-2.15, 7.64, 24.9], [-2.14, 9.11, 27.13], [-8.61, 4.53, 26.99], [-4.31, 6.53, 28.8], [-2.11, 7.8, 29.44], [0.0, 0.43, 8.13], [-10.76, 7.81, 7.4], [-10.75, 9.12, 9.71], [0.01, 4.55, 9.84], [0.0, 0.02, 11.99], [-10.76, 7.64, 11.93], [2.15, 3.04, 14.11], [0.0, 4.57, 14.11], [-8.61, 12.18, 16.26], [-10.76, 7.61, 16.26], [2.15, 3.04, 18.41], [-8.61, 10.65, 18.41], [0.0, 0.0, 20.56], [-10.76, 7.61, 20.56], [2.15, 3.04, 22.72], [0.0, 4.57, 22.72], [-0.01, 0.01, 24.84], [-10.76, 7.63, 24.88], [-10.78, 9.08, 27.11], [-0.0, 4.54, 26.98], [-0.02, 0.42, 28.7], [-10.77, 7.77, 29.41], [0.0, 6.52, 8.13], [-2.15, 1.72, 7.4], [-2.14, 3.03, 9.71], [-4.3, 4.55, 9.84], [0.0, 6.11, 11.99], [-2.15, 1.55, 11.93], [-2.15, 3.04, 14.11], [-4.3, 4.57, 14.11], [0.0, 6.09, 16.26], [-2.15, 1.52, 16.26], [-2.15, 3.04, 18.41], [0.0, 4.57, 18.41], [0.0, 6.09, 20.56], [-2.15, 1.52, 20.56], [-2.15, 3.04, 22.72], [-4.3, 4.57, 22.72], [0.0, 6.11, 24.84], [-2.15, 1.56, 24.88], [-2.18, 3.05, 27.08], [-4.32, 4.59, 27.02], [0.02, 6.5, 28.69], [-2.15, 1.75, 29.38], [-4.55, 4.18, 53.05], [-1.45, 2.59, 53.05], [-2.44, 4.75, 52.48], [-3.57, 2.01, 52.48], [-1.95, 7.34, 50.9], [-5.13, 3.98, 50.9], [0.16, 7.92, 50.33], [-2.94, 9.51, 50.33], [-4.56, 4.16, 47.11], [-1.47, 2.58, 47.11], [-2.45, 4.74, 46.53], [-3.58, 2.0, 46.53], [-1.97, 7.33, 44.96], [-5.14, 3.98, 44.96], [0.14, 7.92, 44.38], [-2.95, 9.49, 44.38], [-4.56, 4.16, 41.17], [-1.47, 2.58, 41.17], [-2.45, 4.74, 40.6], [-3.58, 2.0, 40.6], [-1.97, 7.33, 39.02], [-5.14, 3.98, 39.02], [0.14, 7.92, 38.44], [-2.95, 9.49, 38.44], [-4.54, 4.16, 35.24], [-1.44, 2.59, 35.22], [-2.44, 4.73, 34.62], [-3.56, 2.02, 34.67], [-1.97, 7.34, 33.09], [-5.14, 3.98, 33.1], [0.15, 7.92, 32.53], [-2.95, 9.5, 32.53], [-11.01, 7.22, 53.05], [-7.91, 5.63, 53.05], [-8.89, 7.79, 52.48], [-10.02, 5.06, 52.48], [-8.41, 10.39, 50.9], [-11.58, 7.03, 50.9], [-6.3, 10.96, 50.33], [3.52, 6.47, 50.33], [-11.02, 7.21, 47.11], [-7.93, 5.63, 47.11], [-8.91, 7.78, 46.53], [-10.04, 5.04, 46.53], [-8.42, 10.37, 44.96], [-11.6, 7.02, 44.96], [-6.32, 10.96, 44.38], [3.51, 6.45, 44.38], [-11.02, 7.21, 41.17], [-7.93, 5.63, 41.17], [-8.91, 7.78, 40.6], [-10.04, 5.04, 40.6], [-8.42, 10.37, 39.02], [-11.6, 7.02, 39.02], [-6.32, 10.96, 38.44], [3.51, 6.45, 38.44], [-10.97, 7.23, 35.23], [-7.87, 5.64, 35.23], [-8.85, 7.81, 34.69], [-9.97, 5.07, 34.63], [-8.35, 10.4, 33.11], [-11.53, 7.05, 33.09], [-6.25, 10.95, 32.5], [-0.72, 0.38, 32.52], [-5.63, 8.74, 53.05], [-2.53, 7.15, 53.05], [-3.51, 9.31, 52.48], [-4.64, 6.58, 52.48], [-7.33, 5.82, 50.9], [-6.2, 8.55, 50.9], [-5.22, 6.39, 50.33], [-8.32, 7.99, 50.33], [-5.64, 8.73, 47.11], [-2.55, 7.15, 47.11], [-3.53, 9.3, 46.53], [-4.66, 6.57, 46.53], [-7.35, 5.81, 44.96], [-6.22, 8.54, 44.96], [-5.24, 6.39, 44.38], [-8.33, 7.97, 44.38], [-5.64, 8.73, 41.17], [-2.55, 7.15, 41.17], [-3.53, 9.3, 40.6], [-4.66, 6.57, 40.6], [-7.35, 5.81, 39.02], [-6.22, 8.54, 39.02], [-5.24, 6.39, 38.44], [-8.33, 7.97, 38.44], [-5.6, 8.76, 35.24], [-2.52, 7.14, 35.23], [-3.48, 9.3, 34.69], [-4.64, 6.58, 34.67], [-7.3, 5.85, 33.09], [-6.15, 8.55, 33.09], [-5.19, 6.38, 32.54], [-8.29, 8.0, 32.53], [0.83, 5.7, 53.05], [-8.99, 10.2, 53.05], [2.95, 6.27, 52.48], [1.81, 3.54, 52.48], [-0.87, 2.78, 50.9], [0.25, 5.51, 50.9], [1.24, 3.35, 50.33], [-1.86, 4.94, 50.33], [0.82, 5.69, 47.11], [-9.0, 10.19, 47.11], [2.93, 6.26, 46.53], [1.8, 3.52, 46.53], [-0.89, 2.76, 44.96], [0.24, 5.5, 44.96], [1.22, 3.35, 44.38], [-1.87, 4.93, 44.38], [0.82, 5.69, 41.17], [-9.0, 10.19, 41.17], [2.93, 6.26, 40.6], [1.8, 3.52, 40.6], [-0.89, 2.76, 39.02], [0.24, 5.5, 39.02], [1.22, 3.35, 38.44], [-1.87, 4.93, 38.44], [0.85, 5.7, 35.23], [-8.96, 10.2, 35.25], [2.96, 6.28, 34.64], [1.85, 3.54, 34.66], [-0.86, 2.76, 33.08], [0.25, 5.52, 33.1], [1.26, 3.36, 32.52], [-1.84, 4.93, 32.49]], "largest_force_eV_per_A": 0.039}, "notes_on_the_results": {"warnings": ["r²SCAN all but closes InAs's gap, so its edges are less sure."]}, "run_times": ["structure search with the learned potential PET-MAD and D3 (216 atoms): 329 s on 16 vCPUs (AMD EPYC).", "r²SCAN+rVV10 potentials and edges of a bulk crystal in our DFT code, 2 runs (2 to 8 atoms): 3 to 4 s each on 16 vCPUs (AMD EPYC).", "HSE06 band edges of a bulk crystal in our DFT code, 2 runs (2 to 8 atoms): 5 to 6 s each on 16 vCPUs (AMD EPYC).", "r²SCAN+rVV10 relaxation of a slab in our DFT code, 3 runs (88 to 216 atoms): 83 to 847 s each on 16 vCPUs (Intel Xeon).", "r²SCAN+rVV10 single point of a slab in our DFT code (216 atoms): 226 s on 60 vCPUs (Intel Xeon).", "r²SCAN+rVV10 single point of a slab in our DFT code, 2 runs (88 to 128 atoms): 114 to 135 s each on 16 vCPUs (Intel Xeon)."]}